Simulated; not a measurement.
{"series": "C at the (10-12)[1-210] symmetric tilt boundary of hcp metals", "what_changes": "the host", "about": "These values are gathered from the members' own records, and the series may have further members that aren't given here. A pair of members is compared in the methods that have both. The methods disagree on it if two put it in opposite orders, each by more than any stated margin, and it's otherwise too close to tell if one is within that margin. Signs are counted likewise. A percentage is null where the mean size is within the margin. Agreement between methods doesn't show that they're right.", "quantities": [{"quantity": "segregation energy, in eV: the guest's lowest form at the boundary less its lowest in the bulk, so negative where it's bound", "methods_and_checks": [{"for": ["Co"], "about": "In our tests on 14 cases in metals, twice the area moved the lowest segregation energy by 0.04 eV on average (6% of the mean size, and at most 0.20 eV), and the change in the work of separation by 0.05 eV on average (5% of the mean size, and at most 0.39 eV). Harder searches on other potentials found a form over 0.05 eV lower, in the bulk or at the boundary, in none of 40 random cases, and on the faces in 1 of 40. This sort missed its lab check, of segregation energies in metals. Differences between guests' enthalpies in one metal were off by 0.43 eV, or 139% of their measured size. The median of three of our higher-energy boundaries stood for a polycrystal. Ours is the lowest site's energy at 0 K, while a measurement is made hot, and averages over many sites."}, {"for": ["Ru"], "about": "r²SCAN relaxations, from a learned potential's search, with the other methods as single points on those structures, scaled to their own lattices. They're at 0 K, with one guest in a small periodic cell. In our tests on 14 cases in metals, twice the area moved the lowest segregation energy by 0.04 eV on average (6% of the mean size, and at most 0.20 eV), and the change in the work of separation by 0.05 eV on average (5% of the mean size, and at most 0.39 eV). Harder searches on other potentials found a form over 0.05 eV lower, in the bulk or at the boundary, in none of 40 random cases, and on the faces in 1 of 40. This sort missed its lab check, of segregation energies in metals. Differences between guests' enthalpies in one metal were off by 0.43 eV, or 139% of their measured size. The median of three of our higher-energy boundaries stood for a polycrystal. Ours is the lowest site's energy at 0 K, while a measurement is made hot, and averages over many sites."}], "members": [{"member": "Co"}, {"member": "Ru", "r²SCAN": -0.82, "PBEsol": -0.83, "RPBE": -0.7}]}, {"quantity": "change in the ideal work of separation, in eV for each guest, when the boundary is parted into two free faces, with the guest in its lowest form on or just under either face", "methods_and_checks": [{"for": ["Co"], "about": "In our tests on 14 cases in metals, twice the area moved the lowest segregation energy by 0.04 eV on average (6% of the mean size, and at most 0.20 eV), and the change in the work of separation by 0.05 eV on average (5% of the mean size, and at most 0.39 eV). Harder searches on other potentials found a form over 0.05 eV lower, in the bulk or at the boundary, in none of 40 random cases, and on the faces in 1 of 40. This sort passed its lab check, of the sign of a guest's effect on cohesion in metals. Most of those measurements are loose, and the size of the change is unchecked."}, {"for": ["Ru"], "about": "r²SCAN relaxations, from a learned potential's search, with the other methods as single points on those structures, scaled to their own lattices. They're at 0 K, with one guest in a small periodic cell. In our tests on 14 cases in metals, twice the area moved the lowest segregation energy by 0.04 eV on average (6% of the mean size, and at most 0.20 eV), and the change in the work of separation by 0.05 eV on average (5% of the mean size, and at most 0.39 eV). Harder searches on other potentials found a form over 0.05 eV lower, in the bulk or at the boundary, in none of 40 random cases, and on the faces in 1 of 40. This sort passed its lab check, of the sign of a guest's effect on cohesion in metals. Most of those measurements are loose, and the size of the change is unchecked."}], "members": [{"member": "Co"}, {"member": "Ru", "r²SCAN": -1.09, "PBEsol": -1.04, "RPBE": -1.0}]}]}